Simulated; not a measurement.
{"reaction": "SiF4 + Si2H6 → SiH3SiF3 + SiH3F", "what": "Silylation in the gas: F on Si changes places with SiH3 on the Si of Si2H6.", "about": "One reaction of two uncharged molecules in the gas. The first is a precursor for atomic layer or chemical vapour deposition, a fragment of one or the product of its earlier exchanges, and the other a co-reactant, etchant, by-product or radical that it may meet. Such reactions run where doses overlap, and are only analogues of those on a surface. The reaction was listed by rule, so the same pair may react faster in another way, and its molecules may never have been made. Each is taken as a monomer, though some, such as BH3 and many of Al's, dimerise. Formulas show which atoms are joined, and no multiple bonds.", "method": {"program": "PySCF 2.15.1, in Gaussian basis sets with density fitting. Elements beyond Kr have scalar-relativistic core potentials, and lighter ones no relativity.", "search": "The learned potential OrbMol-v2 searched each molecule's shapes, conformers and spins. It sought the path from random guesses with the bonds half made, and by drawing the free molecules together, and followed each saddle down on both sides. Isomers of one complex are taken to interconvert freely.", "structures": "The lowest few forms of each molecule and the lowest path's saddles were relaxed in ωB97X-D3(BJ), in def2-TZVP with def2-SVP on C and H. So were that path's intermediates, and the reactants' complex and the deepest one where the potential binds them by over 34 kJ/mol, in one whole spin. That functional also gave the harmonic vibrations (by finite differences), the dipoles, the Mayer bond orders and the Hirshfeld charges, whose free atoms are spherical, spin-restricted Hartree–Fock ones.", "energies": "Single points on those structures in def2-TZVPD, with no counterpoise correction. ωB97M-V is the main method, and each molecule has the spin that is lowest in it. Open shells are unrestricted, and so is a singlet saddle, pair's complex or molecule with a partly filled d shell, where ωB97X-D3(BJ) finds that lower. Those states were tested for stability only in that functional, from which the others start. The d⁰ molecules of Cr, Ru and Os were tested too, unless a doubt says otherwise, but are taken as open shells only where all four functionals prefer that by 8 kJ/mol or more, since exact exchange favours it. Other singlet molecules are restricted and untested. r²SCAN has no exact exchange, and usually puts barriers too low. Spin–orbit coupling is left out, but for the levels of free O, OH and halogen atoms, which are from separate first-order PBE0 runs in our DFT code.", "CCSD(T)": "On restricted Hartree–Fock orbitals with a frozen core, in def2-TZVPP, plus MP2's change on going to def2-QZVPP. It isn't extrapolated to a complete basis. Transition metals' outer s and p shells, and the d shells of Ga to Br and In to I, are correlated in these valence bases with no counterpoise correction, which overbinds their saddles and complexes (by up to 26 kJ/mol, or 39%, in a few tests in MP2).", "thermal_terms": "Ideal gases at 1 bar, of rigid rotors with unscaled harmonic vibrations, each in one conformer. The entropy of modes under about 100 cm⁻¹ is damped by Grimme's formula. All the methods share these terms.", "rates": "Transition-state theory from the free reactants over each saddle, with Eckart's tunnelling. That is in series with their meeting, as hard spheres 5 Å across, and with the products' parting, by detailed balance with such a meeting (or for a single product, with its falling apart at kT/h). They're forward rates, in the limit of high pressure, with any complex in a steady state. An error of 10 kJ/mol changes one eightfold at 300 °C. The shared entropies' error can be tenfold too, and isn't in the spread."}, "known_errors": ["Against measurements on small molecules, ωB97M-V missed three of our five marks. Its reaction enthalpies are off by 7 kJ/mol on average (8%) in 27 cases with no transition metal, which passed, and by 20 (24%) in 14 with one, which missed. Its 16 rates of abstraction are off threefold on average, which passed. Its 12 other rates are off twentyfold, and their changes between like cases by 106%, which missed. The worst are its only two of transition metals: Ti(NMe2)4 with NH3 is ten million times too slow, for no known reason, and Fe(CO)4 with H2, which changes spin, 20,000 times too fast. Its 20 activation energies are off by 7 kJ/mol (42%), which missed. In that order CCSD(T), which lacks that Ti case, is off by 6%, 16%, elevenfold, eightfold and 21%. Four more cases have no calculated rate. Nearly all the rates are of silanes and germanes, and none is of Mo, W, Ru, Rh or Ir, nor of an exchange between centres, a silylation, an addition to an oxo or a transfer of O.", "In 47 random cases with a rate, most of them small, a separate search from other random starts gave one over ten times higher in 1 (2%), by 300,000 times, and over ten times lower in 2.", "DFT refines only the potential's lowest saddle for a stage, unless that fails. "], "molecules": {"SiF4": {"spin": "singlet", "reacting_bonds": ["Si–F 1.57 Å, order 1.20"], "charges_e": ["Si +0.69"], "dipole_D": 0.0, "symmetry_number": 12}, "Si2H6": {"spin": "singlet", "reacting_bonds": ["Si–Si 2.33 Å, order 0.95"], "charges_e": ["Si +0.20"], "dipole_D": 0.0, "symmetry_number": 6}, "SiH3SiF3": {"spin": "singlet", "reacting_bonds": ["Si–Si 2.32 Å, order 0.94"], "charges_e": ["Si +0.49"], "dipole_D": 2.11, "symmetry_number": 3}, "SiH3F": {"spin": "singlet", "reacting_bonds": ["Si–F 1.61 Å, order 1.06"], "charges_e": ["Si +0.43"], "dipole_D": 1.32, "symmetry_number": 3}}, "reaction_enthalpy_at_298_K_kJ_mol": {"ωB97M-V": 26.7, "PW6B95-D3(BJ)": 27.4, "PBE0-D3(BJ)": 30.5, "r²SCAN-D4": 33.2, "CCSD(T)": 33.2, "range": "6.5 kJ/mol, 22% of their mean size", "signs": "agree"}, "of_which_zero_point_kJ_mol": 0.7, "reaction_entropy_at_298_K_J_mol_K": 20.2, "ωB97M-V_reaction_free_energy_at_1_bar_kJ_mol": {"100 °C": 19.4, "200 °C": 18.0, "300 °C": 16.6, "400 °C": 15.3}, "paths": [{"whole_spin": "singlet", "tries": 192, "path": "The lowest found. A lower one may exist.", "stages": [{"saddle_between": "the reactants' complex and the products' complex, by descents in DFT", "imaginary_mode_cm-1": "262i", "enthalpy_over_the_free_reactants_at_298_K_kJ_mol": {"ωB97M-V": 228.5, "PW6B95-D3(BJ)": 218.0, "PBE0-D3(BJ)": 223.0, "r²SCAN-D4": 221.2, "CCSD(T)": 257.6, "range": "39.6 kJ/mol, 17% of their mean size", "signs": "agree"}, "of_which_zero_point_kJ_mol": 7.3, "entropy_at_298_K_J_mol_K": -154.8, "parting": ["Si–F 1.81 Å, order 0.65", "Si–Si 2.58 Å, order 0.55"], "forming": ["Si–Si 2.53 Å, order 0.53", "Si–F 1.90 Å, order 0.49"], "other_bonds_between_the_two": ["Si–Si 2.69 Å, order 0.28"], "charge_on_the_first_reactants_atoms_e": -0.21, "structure_Å": "F 0.00 0.00 0.00; Si 0.31 -1.19 1.06; F -1.01 -2.04 0.96; F 1.54 -1.83 0.29; F 0.82 -2.06 2.56; Si -0.30 0.77 2.53; H -1.66 0.46 2.03; H 0.21 2.06 2.04; H -0.37 0.72 4.02; Si 1.80 -0.56 3.21; H 2.00 0.90 3.43; H 2.96 -0.96 2.39; H 1.67 -1.12 4.57"}]}], "rates": {"°C": [100, 200, 300, 400], "log10_rate_constant_cm3_per_molecule_and_s": {"ωB97M-V": [-46.5, -39.6, -35.0, -31.8], "PW6B95-D3(BJ)": [-45.0, -38.4, -34.1, -31.0], "PBE0-D3(BJ)": [-45.7, -39.0, -34.5, -31.4], "r²SCAN-D4": [-45.5, -38.8, -34.4, -31.2], "CCSD(T)": [-50.6, -42.8, -37.7, -34.1], "range": [5.6, 4.4, 3.6, 3.1]}, "ωB97M-V_log10_chance_per_collision": [-37.0, -30.2, -25.7, -22.5], "ωB97M-V_limited_at_300_°C_by": "a saddle", "ωB97M-V_tunnelling_factor_at_the_highest_saddle": [1.0, 1.0, 1.0, 1.0]}, "run_times": ["search over shapes, conformers and spins, with the learned potential OrbMol-v2, 4 runs (5 to 8 atoms): 13 to 18 s each on 4 vCPUs (AMD EPYC, Intel Xeon).", "ωB97X-D3(BJ) relaxations and vibrations, and single points in four functionals, in PySCF, 2 runs (5 to 8 atoms): 58 to 98 s each on 8 vCPUs (AMD EPYC).", "ωB97X-D3(BJ) relaxations and vibrations, and single points in four functionals, in PySCF, 2 runs (5 to 8 atoms): 30 to 60 s each on 4 vCPUs (AMD EPYC).", "search for a reaction's path, with the learned potential OrbMol-v2, 2 runs (13 atoms): 190 to 321 s each on 16 vCPUs (Intel Xeon).", "ωB97X-D3(BJ) saddle search and vibrations, and single points in four functionals, in PySCF (13 atoms): 1,712 s on 8 vCPUs (AMD EPYC).", "CCSD(T) in a triple-zeta basis, and MP2 in that and a quadruple-zeta one, in PySCF (13 atoms): 1,740 s on 16 vCPUs (Intel Xeon).", "CCSD(T) in a triple-zeta basis, and MP2 in that and a quadruple-zeta one, in PySCF, 2 runs (5 to 8 atoms): 86 to 253 s each on 8 vCPUs (AMD EPYC).", "CCSD(T) in a triple-zeta basis, and MP2 in that and a quadruple-zeta one, in PySCF, 2 runs (5 to 8 atoms): 18 to 59 s each on 4 vCPUs (AMD EPYC)."]}